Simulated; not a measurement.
{"material": "ScNi2In", "structure_type": "space group Fm-3m", "space_group": "Fm-3m (225)", "method": "Plane-wave PAW DFT, on a perfect, fully ordered crystal. r²SCAN, PBEsol and RPBE each relaxed it at 0 K within its space group, and searched its primitive cell for a lower electronic or magnetic state. Each keeps its own lattice. The main method is r²SCAN, whose lattice and moments any further method takes, with no such search. Spin–orbit coupling is left out unless it's named. The values are thermal means at 295 K over the interpolated bands' Fermi surface, of both spins. ρλ is the resistivity times the mean free path if every state has the same path, and at equal specularity and reflection a lower one usually means that walls and grain boundaries cost less. Its mean is that of the mean conductivity. The ballistic conductance is per area of the named plane. Sheets are counted in the double-zone scheme where the space group sticks bands together. A separate HSE06 run did search for a lower state, and the doubts give its result. These values have no lab check of their own.", "conventional_cell_by_method": {"r²SCAN": {"a_A": 6.2221}, "PBEsol": {"a_A": 6.1838}, "RPBE": {"a_A": 6.3487}}, "primitive_cell_in_r²SCAN": {"vectors_A": [[0.0, 3.1111, 3.1111], [3.1111, 0.0, 3.1111], [3.1111, 3.1111, 0.0]], "fractional_sites": [["Sc", 0.0, 0.0, 0.0], ["Ni", 0.25, 0.25, 0.25], ["Ni", 0.75, 0.75, 0.75], ["In", 0.5, 0.5, 0.5]]}, "doubts": ["Some of these results are doubtful; see the notes after them."], "by_method": {"r²SCAN": {"rho_lambda_1e-16_ohm_m2": 9.19, "ballistic_conductance_1e15_S_m2": {"(001)": 0.735, "(110)": 0.82, "(111)": 0.879, "mean over all planes": 0.816}, "area_of_both_spins_per_A2": 33.3, "mean_speed_1e5_m_s": 5.41, "states_per_eV_and_atom": 0.585}, "PBEsol": {"rho_lambda_1e-16_ohm_m2": 9.07, "ballistic_conductance_1e15_S_m2": {"(001)": 0.745, "(110)": 0.83, "(111)": 0.89, "mean over all planes": 0.827}, "area_of_both_spins_per_A2": 33.7, "mean_speed_1e5_m_s": 5.25, "states_per_eV_and_atom": 0.601}, "RPBE": {"rho_lambda_1e-16_ohm_m2": 9.49, "ballistic_conductance_1e15_S_m2": {"(001)": 0.722, "(110)": 0.794, "(111)": 0.847, "mean over all planes": 0.79}, "area_of_both_spins_per_A2": 32.2, "mean_speed_1e5_m_s": 5.1, "states_per_eV_and_atom": 0.64}, "r²SCAN with spin–orbit coupling": {"rho_lambda_1e-16_ohm_m2": 9.21, "ballistic_conductance_1e15_S_m2": {"(001)": 0.733, "(110)": 0.818, "(111)": 0.877, "mean over all planes": 0.814}, "area_of_both_spins_per_A2": 33.2, "mean_speed_1e5_m_s": 5.38, "states_per_eV_and_atom": 0.586}, "LAK": {"rho_lambda_1e-16_ohm_m2": 9.26, "ballistic_conductance_1e15_S_m2": {"(001)": 0.719, "(110)": 0.814, "(111)": 0.878, "mean over all planes": 0.81}, "area_of_both_spins_per_A2": 33.0, "mean_speed_1e5_m_s": 5.25, "states_per_eV_and_atom": 0.597}, "TASK": {"rho_lambda_1e-16_ohm_m2": 9.22, "ballistic_conductance_1e15_S_m2": {"(001)": 0.735, "(110)": 0.817, "(111)": 0.875, "mean over all planes": 0.814}, "area_of_both_spins_per_A2": 33.2, "mean_speed_1e5_m_s": 5.77, "states_per_eV_and_atom": 0.546}, "HSE06": {"rho_lambda_1e-16_ohm_m2": 9.06, "ballistic_conductance_1e15_S_m2": {"(001)": 0.759, "(110)": 0.829, "(111)": 0.884, "mean over all planes": 0.827}, "area_of_both_spins_per_A2": 33.7, "mean_speed_1e5_m_s": 7.12, "states_per_eV_and_atom": 0.45}}, "mean_rho_lambda": {"range_across_methods_as_percent_of_their_mean": 4.6, "over_copper's_in_the_same_functional": {"r²SCAN": 1.4, "PBEsol": 1.39, "RPBE": 1.37, "r²SCAN with spin–orbit coupling": 1.4, "LAK": 1.4, "TASK": 1.4, "HSE06": 1.38}}, "sheets_in_r²SCAN_at_0_K_with_at_least_1_percent_of_the_area": [{"copies": 1, "form": "open", "percent_of_the_area": 55.0, "mean_speed_1e5_m_s": 5.44}, {"copies": 1, "form": "open", "percent_of_the_area": 42.0, "mean_speed_1e5_m_s": 5.26}, {"copies": 1, "form": "closed, around holes", "percent_of_the_area": 3.3, "mean_speed_1e5_m_s": 6.28}], "percent_of_the_projected_states_within_0.1_eV_of_the_Fermi_level_in_r²SCAN": {"Sc s": 1, "Sc d": 21, "Ni s": 4, "Ni p": 3, "Ni d": 50, "In s": 2, "In p": 18}, "notes_on_the_results": {"doubts": ["In HSE06 the program warned of a possible lower state, with a gap or unpaired spins, though true metals can get that warning too. A search of the primitive cell found one 41 meV an atom lower, with moments of up to 0.66 µB and a lower symmetry than the crystal's. All other HSE06 values here are of the higher state. In HSE06 the lower one's mean ρλ is 14.2e-16 Ω m², or 1.56 times the higher one's. Hybrids tend to overstate metals' magnetism, and no finer mesh was tried, so the real crystal may have no such state."]}, "run_times": ["r²SCAN relaxation of the crystal, with a search for lower electronic states, in the DFT code (4 atoms): 46 s on 32 vCPUs (AMD EPYC 9755).", "PBEsol relaxation of the crystal, with a search for lower electronic states, in the DFT code (4 atoms): 26 s on 32 vCPUs (AMD EPYC 9755).", "RPBE relaxation of the crystal, with a search for lower electronic states, in the DFT code (4 atoms): 65 s on 32 vCPUs (Intel Xeon).", "r²SCAN Fermi surface, in the DFT code (4 atoms): 14 s on 16 vCPUs (Intel Xeon).", "PBEsol Fermi surface, in the DFT code (4 atoms): 6 s on 16 vCPUs (Intel Xeon 6975P-C).", "RPBE Fermi surface, in the DFT code (4 atoms): 8 s on 16 vCPUs (Intel Xeon).", "r²SCAN with spin–orbit coupling Fermi surface, in the DFT code (4 atoms): 21 s on 16 vCPUs (Intel Xeon).", "LAK Fermi surface, in the DFT code (4 atoms): 12 s on 16 vCPUs (Intel Xeon Platinum 8375C).", "TASK Fermi surface, in the DFT code (4 atoms): 11 s on 16 vCPUs (Intel Xeon).", "HSE06 Fermi surface, in the DFT code (4 atoms): 21 s on 16 vCPUs (Intel Xeon Platinum 8375C).", "HSE06 Fermi surface after a search for lower electronic states, in the DFT code (4 atoms): 314 s on 16 vCPUs (Intel Xeon 6975P-C)."]}